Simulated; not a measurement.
{"title": "On GaN(0001), with three F for every four top Ga atoms, one Ga atom takes 2 H in exchange for the surface's halide", "sort": "ligand exchange", "series": [{"series": "On fluorides and fluorinated surfaces, a metal atom takes 2 H in exchange for the surface's halide", "what_changes": "the surface", "here": "GaN(0001), with three F for every four top Ga atoms"}, {"series": "On GaN(0001), with three F for every four top Ga atoms, one Ga atom takes 2 of an anionic ligand in exchange for the surface's halide", "what_changes": "the ligand", "here": "H"}, {"series": "On GaN(0001), with three F for every four top Ga atoms, one Ga atom takes one H after another", "what_changes": "their number", "here": 2}], "method": "The structures were to be converged with r²SCAN+rVV10 on a slab, in the DFT code, after any search for them with a learned potential.", "no_result": "In 144 relaxations, from the site as it was prepared, the potential found no minimum for the Ga atom with 2 H on it, or for a state on the way to it. Most often a ligand broke up or bonded to another atom than a metal's.", "run_times": ["r²SCAN+rVV10 relaxation, with the learned potential PET-MAD choosing the steps, 5 runs (152 atoms): 83 to 179 s each on 16 vCPUs (AMD EPYC, Intel Xeon).", "r²SCAN+rVV10 single point, with a search for lower electronic states, 5 runs (152 atoms): 97 to 190 s each on 16 vCPUs (AMD EPYC, AMD EPYC 9755, Intel Xeon 6975P-C).", "search for low forms with the learned potential PET-MAD and D3(BJ), 3 runs (152 atoms): 720 to 3,338 s each on 16 vCPUs (Intel Xeon).", "rev-vdW-DF2 single point, with a search for lower electronic states, 2 runs (152 atoms): 118 to 170 s each on 16 vCPUs (AMD EPYC 9755, Intel Xeon).", "RPBE single point, with a search for lower electronic states, 2 runs (152 atoms): 89 to 164 s each on 16 vCPUs (AMD EPYC 9755, Intel Xeon).", "HSE06-D3(BJ) single point, with a search for lower electronic states (152 atoms): 371 s on 16 vCPUs (AMD EPYC).", "ωB97M-V single point, with a search for lower electronic states (152 atoms): 1,435 s on 16 vCPUs (Intel Xeon).", "HSE06-D3(BJ) single point, with a search for lower electronic states (152 atoms): 19 s on one H100.", "ωB97M-V single point, with a search for lower electronic states (152 atoms): 42 s on one H100.", "search for a molecule's low forms with the learned potential OrbMol-v2, 4 runs (2 to 5 atoms): 13 to 16 s each on 8 vCPUs (AMD EPYC).", "r²SCAN+rVV10 relaxation of a molecule in the DFT code, with the learned potential OrbMol-v2 choosing the steps, 4 runs (2 to 5 atoms): 10 to 37 s each on 16 vCPUs (AMD EPYC).", "r²SCAN+rVV10 single point of a molecule in the DFT code, with a search for lower electronic states, 4 runs (2 to 5 atoms): 32 to 86 s each on 8 vCPUs (AMD EPYC).", "rev-vdW-DF2 single point of a molecule in the DFT code, with a search for lower electronic states, 4 runs (2 to 5 atoms): 16 to 39 s each on 8 vCPUs (AMD EPYC).", "RPBE single point of a molecule in the DFT code, with a search for lower electronic states, 4 runs (2 to 5 atoms): 8 to 12 s each on 8 vCPUs (AMD EPYC).", "HSE06-D3(BJ) single point of a molecule in the DFT code, with a search for lower electronic states, 4 runs (2 to 5 atoms): 19 to 42 s each on 8 vCPUs (AMD EPYC).", "ωB97M-V single point of a molecule in the DFT code, with a search for lower electronic states, 4 runs (2 to 5 atoms): 66 to 215 s each on 8 vCPUs (AMD EPYC)."]}